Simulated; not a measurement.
{"formula": "Y4Ir3Ga16", "space_group": "P4/mmm", "property": "Bader charges", "method": {"name": "r²SCAN, with Bader's analysis of the density", "program": "our DFT code", "known_error": "In our tests on over 100 crystals, our DFT code's and VASP's mean charges of an element differed by 0.01 e in the median, and by about 0.3 e at most, in perchlorates, where our DFT code's match a calculation with all the electrons."}, "notes": ["Sites are numbered by element in the order of the structure's list, and are given only where an element's atoms differ by 0.05 e or more.", "A Bader charge is not an oxidation state: in a salt it's usually smaller, and in an alloy it also counts how the atoms share the space.", "Our own script averages the atoms' charges, and gives any maximum of the density on a bond between two like atoms of a non-metal or metalloid to those atoms.", "Electrons between the atoms, as in an electride, count as an atom's unless the density has a maximum there.", "The values leave out spin–orbit coupling."], "structure": {"cell": {"a": 6.109, "c": 11.118}, "sites": [["Y", "4i", 0, 0.5, 0.1947], ["Ir", "1a", 0, 0, 0], ["Ir", "2e", 0, 0.5, 0.5], ["Ga", "2g", 0, 0, 0.2252], ["Ga", "2h", 0.5, 0.5, 0.1946], ["Ga", "4j", 0.2889, 0.2889, 0], ["Ga", "8r", 0.2481, 0.2481, 0.3804]], "relaxed_in": "r²SCAN", "starting_structure": "a guess, made by putting other elements into another crystal's structure, and relaxing or resizing it with learned potentials"}, "values": {"mean_charges_e": {"Y": 1.58, "Ir": -1.43, "Ga": -0.13}, "charges_of_unlike_sites_e": {"Ir1": -1.31, "Ir2": -1.5, "Ga1": -0.34, "Ga2": -0.55, "Ga3": -0.3, "Ga4": 0.12}, "mean_basin_volumes_Å3": {"Y": 15.4, "Ir": 23.1, "Ga": 17.8}}, "ground_state": {"method": "r²SCAN", "program": "our DFT code", "energy_above_hull_meV_per_atom": 0, "magnetic_order": "none"}, "run_times": {"this_property": ["Our DFT code, r²SCAN single point with Bader charges (23 atoms, 192 k-points): 21 s on 16 vCPUs (AMD EPYC)."]}}